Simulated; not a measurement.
{"material": "Pm-3m LaSn₃(100) on R-3c Cr₂O₃(10-11)", "family": "metals on semiconductors and insulators", "design": {"substrate": "Cr2O3", "film": "LaSn3", "fit": 1}, "method": "One abrupt interface between two stoichiometric slabs in vacuum, at 0 K, with the film strained to the substrate. Indices are on the axes of each space group's standard setting. Each crystal was relaxed beforehand in r²SCAN+rVV10 in VASP. The learned potential PET-MAD ranked its faces and endings, and with D3 chose the arrangement, and but for magnetic metals and some other magnets set the film's thinning and inner displacements and each slab's far face, which DFT holds as they are. r²SCAN+rVV10 in our DFT code (PAW, 480 eV, dipole correction) relaxed up to 6 Å on each side of the interface, and the same atoms of each slab alone, for up to three pairs of endings. The values are those of the pair with the highest work of separation less the cost of its two cuts, which is the potential's less what the bare slabs gain in DFT. Band edges are those of the unstrained bulk crystals in HSE06, plus any spin–orbit shift from r²SCAN in VASP, lined up by the atoms' potentials in each slab's middle, and followed to the interface along any field there.", "check_against_measurements": {"summary": "The barriers were compared with published measurements on 249 pairs, whatever face was measured and with a pair's two barriers related by its measured gap, and were 0.45 eV off for electrons and 0.53 for holes (root mean square), with the largest misses on wide gaps. Their differences between two substrates under one metal beat predicting none, though for electrons only narrowly without the gaps of over 5 eV, but those between two metals on one substrate didn't: they were 0.44 eV off against 0.38, though 70% of those measured at 0.2 eV or more had the right sign. The works were compared with those of 62 pairs, mostly from liquid drops on ceramics or glass and then raised by 28% (the median by which the solid metals' calculated surface energies exceed their liquids' measured surface tensions), and were 0.76 J/m² too high on average, most of all on nitrides, SiC and diamond, and their differences were worse than predicting none (1.04 against 0.54 J/m²). The dipole is unchecked. Where two metals' barriers were calculated to differ by 0.65 eV or more, the measured difference was typically a third of that, so a ranking of metals is the calculation's, and may not hold in real contacts. The 25 electron barriers that were calculated at 0.6 eV or less, with 1.5 eV or more for holes, were 0.5 eV too low on average. About a fifth of the library was added after this comparison: most of its magnets, ordered alloys and semimetals, every crystal of over 24 atoms, and those with Pr, Nd or a noble gas. Eleven electron barriers with those metals, seven of them Cr's, were then 0.77 eV off, or 0.43 without Cr on BN, which was 2.2 eV too low. Three more were stopped unfinished.", "properties": {"electron barrier": {"bar": "missed, with an error in a change of substrate of 0.63 eV, against a bar of 0.40 and 1.31 for predicting no change", "least_change_taken_as_resolved": "0.65 eV"}, "hole barrier": {"bar": "missed, with an error in a change of substrate of 0.80 eV, against a bar of 0.40 and 1.71 for predicting no change", "least_change_taken_as_resolved": "0.8 eV"}}, "failed": {"a barrier's change between two metals on one substrate": "an error of 0.44 eV, against a bar of 0.40 and 0.38 for predicting no change", "work of separation": "an error in a change of 1.04 J/m², against a bar of 0.45 and 0.54 for predicting no change"}}, "known_limit": "Against measurements of liquid metals on crystals with a gap, this method's works of separation did worse than predicting no change. They are those of ideal, clean faces, and can be many times the measured ones, above all on diamond, SiC and nitrides. Our DFT code often warns that a k-mesh, which is shifted off Γ, lacks the crystal's symmetry. For 107 bulk crystals with that warning, the HSE06 gaps were within 0.1 eV of VASP's. Its effect on the slabs is untested.", "warnings": ["HSE06 can miss a magnet's gap by over 1 eV. It makes those of iron(III)'s and chromium(III)'s oxides too wide, and those of manganese(II)'s compounds too narrow.", "Nothing tests how far the two crystals would react in time, or whether this interface could be grown. Other faces, endings or oxygen contents can give very different values."], "caution": "Some of these results are doubtful; see the notes after them.", "substrate": {"formula": "Cr2O3", "space_group": "R-3c", "lattice_lengths_A": [4.943, 4.943, 13.626], "face": "(10-11)", "cells_in_the_ending": 1, "outer_planes_before_relaxing": "O, Cr at 0.4 Å, O at 0.8 Å, Cr at 1.2 Å", "on_the_relaxed_bare_face": "each element's outermost atom lies at a depth of 0.0 Å for O and 0.6 Å for Cr", "space_group_note": "The group is that without the spins. The cell was relaxed in a magnetic order of lower symmetry.", "hse06_gap_eV": 4.54, "r2scan_rvv10_gap_without_spin_orbit_coupling_eV": 2.59, "spin_orbit_coupling_included": false, "bare_ionisation_energy_eV": 7.27, "bare_electron_affinity_eV": 2.72}, "film": {"formula": "LaSn3", "space_group": "Pm-3m", "lattice_lengths_A": [4.781, 4.781, 4.781], "face": "(100)", "cells_in_the_ending": 1, "outer_planes_before_relaxing": "LaSn, Sn₂ at 2.4 Å", "on_the_relaxed_bare_face": "each element's outermost atom lies at a depth of 0.0 Å for Sn and 0.1 Å for La", "note": "The lattice lengths are the unstrained crystal's, and the bare levels the strained film's.", "bare_work_function_eV": 3.28}, "fit": "2 cells of LaSn₃(100) on 2 of Cr₂O₃(10-11), with [010] along [1-210], in 47.1 Å² and 114 atoms; the film is strained by +3.4% and −0.4% in the plane and −1.3% along its normal", "values": {"electron_barrier_eV": 1.98, "hole_barrier_eV": 2.57, "work_of_separation_J_per_m2": 2.26, "shortest_distance_across_A": 2.3, "interface_dipole_eV": -1.42}, "standard_errors": {}, "definitions": {"electron_barrier_eV": "The substrate's conduction edge less the Fermi level.", "hole_barrier_eV": "The Fermi level less the substrate's valence edge.", "work_of_separation_J_per_m2": "The energy to part the interface into two relaxed slabs, with the film still strained.", "shortest_distance_across_A": "The shortest distance between an atom of the substrate and one of the film.", "interface_dipole_eV": "How far joining raises the film's levels against the substrate's, from where a common vacuum level puts them."}, "search": ["the learned potential PET-MAD, with D3's dispersion, relaxed 32 placings of 2 pairs of endings, and has a work of separation of 1.88 J/m² for this one", "Cr₂O₃ ends, before relaxing and in one cell of its face, in O, Cr at 0.4 Å, O at 0.8 Å, Cr at 1.2 Å", "LaSn₃ ends, before relaxing and in one cell of its face, in LaSn, Sn₂ at 2.4 Å", "the potential has no spin, and was given Ga in place of Cr"], "other_endings": ["in the same DFT with LaSn₃ ending in Sn₂, LaSn at 2.4 Å, which ranks 0.76 J/m² behind: electron barrier 2.11 eV, hole barrier 2.44 eV, dipole −0.35 eV and work of separation 1.49 J/m², with a bare work function of 4.48 eV for LaSn₃ and Sn–O nearest across (its joined cell's furthest atom, of Sn, moved 0.78 Å; less sure, for a field in a slab and states deep in a bare slab's gap)"], "bonding": "shortest distance across 2.30 Å (Sn–O, the film's atom first); contacts within 1.17 times their covalent radii and 0.7 Å of both atoms' shortest: Sn–O 2.1 per nm² at 2.30 Å, La–O 10.6 per nm² at 2.32–2.58 Å, Sn–Cr 4.2 per nm² at 2.83–2.91 Å, La–Cr 4.2 per nm² at 2.99–3.01 Å", "magnetism": ["bulk Cr₂O₃ is antiferromagnetic, with 2.8 µB on Cr, which came lowest from 10 collinear starts in VASP's r²SCAN before it was relaxed, by 23 meV for each magnetic atom; longer and non-collinear orders weren't tried, and the real crystal's may differ", "in our DFT code's spheres, which differ from VASP's, its magnetic atoms nearest the interface have 2.3 to 2.6 µB on Cr, against 2.1 µB on Cr at the bare face; inside the slab they have 2.3 to 2.4 µB on Cr", "Cr₂O₃'s cells are counted as magnetic ones, and its slab's moments needn't cancel", "with spins started as in the bulk, the joined cell has 0.7 µB, and its parts 0.0"], "moments_of_the_structures_atoms_bohr_magnetons": [-0.01, -2.03, -0.01, 2.0, -0.01, 0.02, -2.31, -0.01, 2.21, 0.01, -0.0, -2.28, 0.01, 2.37, -0.0, 0.01, -2.3, -0.0, 2.34, -0.0, 0.0, -2.34, -0.0, 2.34, 0.0, 0.0, -2.34, -0.0, 2.34, -0.0, 0.0, -2.32, 0.0, 2.32, 0.0, 0.0, -2.34, -0.02, 2.35, 0.01, 0.03, -2.31, 0.01, 2.64, 0.02, -0.01, -2.03, -0.01, 2.0, -0.01, 0.02, -2.31, -0.01, 2.21, 0.01, -0.0, -2.28, 0.01, 2.37, -0.0, 0.01, -2.3, -0.0, 2.34, -0.0, 0.0, -2.34, -0.0, 2.34, -0.0, 0.0, -2.34, 0.0, 2.34, 0.0, 0.0, -2.35, -0.0, 2.33, 0.0, -0.0, -2.33, -0.0, 2.39, 0.0, 0.0, -2.56, 0.01, 2.62, 0.02, 0.0, 0.0, -0.0, -0.0, 0.0, 0.0, -0.0, -0.0, -0.0, 0.01, -0.01, -0.01, -0.0, -0.0, -0.0, -0.0, -0.0, 0.0, 0.0, -0.0, -0.01, 0.0, 0.04, -0.03], "structure": {"cell_A": [[4.943, 0.0, 0.0], [0.0, 9.521, 0.0], [0.0, 0.0, 44.8]], "symbols": "O Cr O Cr O O Cr O Cr O O Cr O Cr O O Cr O Cr O O Cr O Cr O O Cr O Cr O O Cr O Cr O O Cr O Cr O O Cr O Cr O O Cr O Cr O O Cr O Cr O O Cr O Cr O O Cr O Cr O O Cr O Cr O O Cr O Cr O O Cr O Cr O O Cr O Cr O O Cr O Cr O Sn Sn La Sn Sn Sn La Sn Sn Sn La Sn Sn Sn La Sn Sn Sn La Sn Sn Sn La Sn", "substrate_atoms": 90, "positions_from_the_learned_potential_A": [[3.52, 0.03, 6.52], [2.54, 4.16, 7.29], [3.76, 2.78, 7.4], [2.78, 1.17, 7.73], [0.96, 0.92, 8.03], [1.69, 3.4, 8.85], [0.04, 2.53, 8.95], [3.55, 1.16, 9.51], [2.45, 4.56, 10.1], [4.21, 3.83, 10.28], [0.76, 1.56, 10.74], [2.46, 0.81, 11.1], [1.49, 4.18, 11.64], [0.0, 2.9, 11.97], [3.23, 2.03, 12.36], [4.18, 4.56, 12.83], [2.47, 3.68, 13.22], [0.95, 2.42, 13.61], [2.47, 1.16, 14.01], [4.18, 0.29, 14.4], [3.23, 2.82, 14.87], [0.0, 1.95, 15.26], [1.52, 0.68, 15.66], [2.47, 4.18, 16.05], [0.76, 3.31, 16.44], [4.18, 1.08, 16.91], [2.47, 0.21, 17.3], [3.42, 3.71, 17.7], [0.0, 2.44, 18.09], [1.71, 1.57, 18.48], [0.76, 4.1, 18.95], [2.47, 3.33, 19.28], [3.97, 2.01, 19.74], [2.45, 0.65, 20.12], [3.21, 4.6, 20.55], [1.71, 2.36, 21.02], [4.93, 1.64, 21.33], [3.48, 0.32, 21.76], [2.48, 3.68, 22.16], [4.19, 2.88, 22.7], [0.8, 0.58, 23.16], [0.01, 4.6, 23.31], [1.54, 3.37, 23.79], [0.15, 1.88, 24.37], [3.25, 1.27, 24.76], [1.05, 4.79, 6.52], [0.07, 8.92, 7.29], [1.29, 7.54, 7.4], [0.31, 5.93, 7.73], [3.43, 5.68, 8.03], [4.16, 8.17, 8.85], [2.51, 7.29, 8.95], [1.07, 5.92, 9.51], [4.93, 9.32, 10.1], [1.74, 8.59, 10.28], [3.23, 6.32, 10.74], [4.94, 5.57, 11.1], [3.96, 8.94, 11.64], [2.47, 7.66, 11.97], [0.76, 6.79, 12.36], [1.71, 9.32, 12.83], [0.0, 8.44, 13.22], [3.42, 7.18, 13.61], [0.0, 5.92, 14.01], [1.71, 5.05, 14.4], [0.76, 7.58, 14.87], [2.47, 6.71, 15.26], [3.99, 5.44, 15.66], [-0.0, 8.94, 16.05], [3.23, 8.07, 16.44], [1.71, 5.84, 16.91], [0.0, 4.97, 17.3], [0.95, 8.47, 17.7], [2.47, 7.2, 18.09], [4.18, 6.33, 18.48], [3.23, 8.86, 18.95], [0.01, 8.11, 19.32], [1.49, 6.77, 19.75], [4.91, 5.43, 20.12], [0.77, 9.38, 20.61], [4.15, 7.18, 21.02], [2.43, 6.41, 21.34], [0.95, 5.03, 21.76], [4.92, 8.42, 22.28], [1.6, 7.56, 22.68], [3.24, 5.45, 22.99], [2.61, 0.19, 23.38], [3.78, 8.24, 23.93], [2.52, 6.77, 24.21], [4.71, 4.77, 25.15], [3.16, 6.42, 38.27], [0.71, 8.78, 38.28], [3.17, 8.79, 35.71], [0.71, 6.41, 36.18], [3.18, 6.41, 33.48], [0.71, 8.8, 33.48], [3.18, 8.8, 31.12], [0.71, 6.41, 31.12], [3.06, 6.28, 28.62], [0.75, 8.7, 28.85], [3.33, 8.85, 26.49], [0.64, 6.4, 26.45], [3.16, 1.66, 38.27], [0.71, 4.01, 38.28], [3.17, 4.03, 35.71], [0.71, 1.65, 36.18], [3.18, 1.65, 33.48], [0.71, 4.03, 33.48], [3.18, 4.03, 31.12], [0.71, 1.65, 31.12], [3.08, 1.72, 28.79], [0.63, 4.13, 28.71], [2.73, 3.74, 25.82], [0.61, 1.63, 27.03]], "relaxed_positions_A": [[3.52, 0.03, 6.52], [2.54, 4.16, 7.29], [3.76, 2.78, 7.4], [2.78, 1.17, 7.73], [0.96, 0.92, 8.03], [1.69, 3.4, 8.85], [0.04, 2.53, 8.95], [3.55, 1.16, 9.51], [2.45, 4.56, 10.1], [4.21, 3.83, 10.28], [0.76, 1.56, 10.74], [2.46, 0.81, 11.1], [1.49, 4.18, 11.64], [0.0, 2.9, 11.97], [3.23, 2.03, 12.36], [4.18, 4.56, 12.83], [2.47, 3.68, 13.22], [0.95, 2.42, 13.61], [2.47, 1.16, 14.01], [4.18, 0.29, 14.4], [3.23, 2.82, 14.87], [0.0, 1.95, 15.26], [1.52, 0.68, 15.66], [2.47, 4.18, 16.05], [0.76, 3.31, 16.44], [4.18, 1.08, 16.91], [2.47, 0.21, 17.3], [3.42, 3.71, 17.7], [0.0, 2.44, 18.09], [1.71, 1.57, 18.48], [0.76, 4.1, 18.95], [2.47, 3.22, 19.33], [4.0, 1.97, 19.74], [2.49, 0.7, 20.14], [3.22, 4.6, 20.47], [1.73, 2.34, 20.99], [4.97, 1.48, 21.4], [3.47, 0.23, 21.76], [2.49, 3.72, 22.12], [4.23, 2.92, 22.61], [0.81, 0.61, 23.02], [0.02, 4.61, 23.4], [1.53, 3.38, 23.85], [0.09, 2.0, 24.22], [3.32, 1.18, 24.71], [1.05, 4.79, 6.52], [0.07, 8.92, 7.29], [1.29, 7.54, 7.4], [0.31, 5.93, 7.73], [3.43, 5.68, 8.03], [4.16, 8.17, 8.85], [2.51, 7.29, 8.95], [1.07, 5.92, 9.51], [4.93, 9.32, 10.1], [1.74, 8.59, 10.28], [3.23, 6.32, 10.74], [4.94, 5.57, 11.1], [3.96, 8.94, 11.64], [2.47, 7.66, 11.97], [0.76, 6.79, 12.36], [1.71, 9.32, 12.83], [0.0, 8.44, 13.22], [3.42, 7.18, 13.61], [0.0, 5.92, 14.01], [1.71, 5.05, 14.4], [0.76, 7.58, 14.87], [2.47, 6.71, 15.26], [3.99, 5.44, 15.66], [0.0, 8.94, 16.05], [3.23, 8.07, 16.44], [1.71, 5.84, 16.91], [0.0, 4.97, 17.3], [0.95, 8.47, 17.7], [2.47, 7.2, 18.09], [4.18, 6.33, 18.48], [3.23, 8.86, 18.95], [0.0, 8.0, 19.36], [1.51, 6.74, 19.73], [4.93, 5.47, 20.12], [0.79, 9.33, 20.56], [4.19, 7.13, 21.01], [2.46, 6.28, 21.36], [0.96, 4.96, 21.74], [4.97, 8.49, 22.25], [1.73, 7.56, 22.72], [3.27, 5.35, 22.86], [2.51, -0.23, 23.45], [4.04, 8.12, 23.98], [2.76, 6.6, 24.24], [4.2, 5.36, 25.08], [3.39, 6.45, 38.23], [0.93, 8.8, 38.24], [3.4, 8.82, 35.67], [0.93, 6.44, 36.14], [3.4, 6.44, 33.45], [0.93, 8.82, 33.45], [3.4, 8.82, 31.09], [0.93, 6.44, 31.09], [3.48, 6.36, 28.56], [1.0, 8.67, 28.7], [3.58, 8.95, 26.22], [0.9, 6.34, 26.36], [3.39, 1.69, 38.23], [0.93, 4.04, 38.24], [3.4, 4.06, 35.67], [0.93, 1.68, 36.14], [3.4, 1.68, 33.45], [0.93, 4.06, 33.45], [3.4, 4.06, 31.09], [0.93, 1.68, 31.09], [3.24, 1.71, 28.76], [0.9, 4.24, 28.6], [2.91, 3.52, 25.71], [0.73, 1.67, 27.04]], "largest_force_eV_per_A": 0.033}, "notes_on_the_results": {"warnings": ["Alone, the slab of Cr₂O₃ has states deep in its gap, as a face that isn't fully reconstructed does. Its bare levels, the dipole and the work may therefore be far from a real surface's, and so may the line-up where the crystals hardly bond.", "The joined cell has rearranged, moving an atom of O in Cr₂O₃ by 1.7 Å, and another search could end elsewhere."]}, "run_times": ["structure search with the learned potential PET-MAD and D3 (114 atoms): 339 s on 16 vCPUs (AMD EPYC).", "r²SCAN+rVV10 potentials and edges of a bulk crystal in our DFT code (10 atoms): 21 s on 16 vCPUs (AMD EPYC).", "HSE06 band edges of a bulk crystal in our DFT code (10 atoms): 43 s on 16 vCPUs (Intel Xeon).", "r²SCAN+rVV10 relaxation of a slab in our DFT code, 6 runs (24 to 114 atoms): 18 to 2,530 s each on 16 vCPUs (AMD EPYC).", "r²SCAN+rVV10 single point of a slab in our DFT code, 2 runs (114 atoms): 754 to 1,022 s each on 60 vCPUs (AMD EPYC, Intel Xeon).", "r²SCAN+rVV10 single point of a slab in our DFT code, 3 runs (24 to 90 atoms): 27 to 373 s each on 16 vCPUs (AMD EPYC, Intel Xeon)."]}